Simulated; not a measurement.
{"formula": "Ni8N", "space_group": "Fm-3m", "property": "magnetic ground state among collinear orders", "method": {"name": "r²SCAN", "program": "dft", "known_error": "On metals of V to Ni other than oxides and halides in our tests, it told rightly whether a magnet has a net moment or is an antiferromagnet in 82 of 96, made strong magnets' net moments 14% too large on average, and gave moments to 13 of 22 that have no magnetic order. Its competing phases and elements may have used one too. Put on one zero, their energies agreed within 0.13 meV per atom in nine of ten, but about one magnetic run in fifty ended in another state."}, "notes": ["The moments are spins alone, and a site's is that within a sphere whose radius is about 0.4 of its atom's shortest bond.", "A label such as Ni1 counts that element's sites, in the structure's order.", "Moments that are too large can reverse the polarisation's sign, as they do in iron.", "In our tests r²SCAN made most magnetic metals' net moments too large, a few by over half. A weak moment can be several times too large, and even a large one may not be real."], "caution": "Some of these results are doubtful; see the notes after them.", "values": {"magnetic_order": "ferromagnetic", "kind_of_order_is_decided_in_this_method": true, "net_moment_μB_per_formula_unit": 3.48, "magnetisation_T": 0.44, "site_moments_μB": {"Ni1": 0.84, "Ni2": 0.34}, "spin_polarisation_at_fermi_level_percent": -52, "list_of_orders": [{"order": "parallel spins", "energy_meV_per_magnetic_atom": 0}, {"order": "spins opposed in none of the Ni2–Ni2 pairs at 2.45 Å, 1/4 of the Ni1–Ni2 pairs at 2.53 Å, half of the Ni1–Ni1 pairs at 3.57 Å and all of the Ni2–Ni2 pairs at 3.68 Å", "energy_meV_per_magnetic_atom": 60}, {"order": "spins opposed in all of the Ni1–Ni1 pairs at 3.57 Å (0.8 μB on only 1/4 of the Ni)", "energy_meV_per_magnetic_atom": 63}]}, "structure": {"cell": {"a": 7.147}, "sites": [["Ni", "8c", 0.25, 0.25, 0.25], ["Ni", "24e", 0.2576, 0, 0], ["N", "4a", 0, 0, 0]], "relaxed_in": "r²SCAN", "starting_structure": "a guess, made by putting other elements into another crystal's structure, and relaxing or resizing it with learned potentials"}, "ground_state": {"method": "r²SCAN", "program": "dft", "energy_above_hull_meV_per_atom": 79}, "notes_on_the_results": {"notes": ["By their coarse meshes of k-points, the list's energies can be several meV off.", "The polarisation is averaged over about 0.1 eV, and is negative since it favours the minority spin.", "The crystal's relaxation began in space group I4/mmm with 9 atoms in the primitive cell, and ended within 0.03 Å of the higher symmetry of space group Fm-3m.", "The pairs that N bridges at over 140° are Ni–N–Ni at 3.68 Å (180°).", "This is the lowest state found from 13 collinear starts. The list's distances and energies, per magnetic atom, are from rougher runs with fewer k-points, on the structure relaxed from parallel spins. With the two compared states relaxed and with the full k-points, the best other state of short period lies 60 meV per magnetic atom higher. An order that turns over less often, as with two layers up and two down, lies closer to parallel spins, at +54 meV per magnetic atom with the full k-points, but isn't counted as the best other state. The list leaves out further states, from +65 up. The atoms that count as magnetic here are 1/4 of the Ni."]}}